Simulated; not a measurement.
{"formula": "Ra2La2MgTi3O12", "space_group": "R-3m", "property": "band gap", "method": {"name": "HSE06, without phonons or spin–orbit coupling, but for the values that name the coupling", "program": "dft", "known_error": "In our tests on 25 oxides of early transition metals to which it gave 2 to 4 eV, HSE06 missed the measured gap, mostly an edge of absorption, by 0.4 eV on average, and was usually too wide."}, "notes": ["The change that spin–orbit coupling makes to the gap is from HSE06 made self-consistent with it.", "The remaining notes are on the crystal's structure and ground state.", "Nearly all the compounds of Ra from which the hull is built are copies of like elements' compounds, so a missing competing phase is likelier than usual."], "structure": {"cell": {"a": 5.69, "c": 27.246}, "sites": [["Ra", "6c", 0, 0, 0.1246], ["La", "6c", 0, 0, 0.3742], ["Mg", "3a", 0, 0, 0], ["Ti", "3b", 0, 0, 0.5], ["Ti", "6c", 0, 0, 0.2538], ["O", "18h", 0.1566, 0.8434, 0.7061], ["O", "18h", 0.1604, 0.8396, 0.4557]], "relaxed_in": "r²SCAN", "starting_structure": "a guess, made by putting other elements into another crystal's structure, with its cell estimated from like compounds, by learned potentials and a fit to DFT's volumes"}, "values": {"band_gap_eV": 3.92, "gap_type": "direct", "valence_top_at": "Γ", "conduction_bottom_at": "Γ", "least_direct_gap_eV": 3.92, "band_gap_with_spin_orbit_eV": 3.76, "least_direct_gap_with_spin_orbit_eV": 3.76}, "ground_state": {"method": "r²SCAN", "program": "dft", "energy_above_hull_meV_per_atom": 30, "band_gap_eV": 2.84, "band_gap_with_spin_orbit_eV": 2.71, "magnetic_order": "none"}, "notes_on_the_results": {"notes": ["The remaining notes are on the crystal's structure and ground state.", "Another structure of this formula, one built by analogy with a form of Ba₂La₂MgTi₃O₁₂, in space group P-1, lies 11 meV per atom below the crystal."]}, "run_times": {"this_property": ["HSE06 single point, 2 runs (20 atoms): 23 s (32 k-points) and 30 s (25 k-points) on 16 vCPUs (Intel Xeon).", "HSE06+SOC single point (20 atoms, 25 k-points): 5.8 min on 32 vCPUs (Intel Xeon).", "Together these used 3.4 vCPU-hours."]}}